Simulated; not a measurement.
{"formula": "ThTeS", "space_group": "Pnma", "property": "effective masses", "method": {"name": "r²SCAN+rVV10 without spin–orbit coupling or phonons, as the bare bands' conductivity masses, averaged over each edge's carriers at 300 K", "program": "The DFT code and BoltzTraP2 26.3.1", "known_error": "We have no test on the bands of thorium, whose masses depend strongly on the functional."}, "notes": ["A carrier's mass is the harmonic mean over directions.", "The distance to the next band is the least at one k-point, among the states within 0.1 eV of the edge.", "In reality an actinide's 5f bands are much changed by spin–orbit coupling and by correlation, which are left out, so the figures for any edge that is made of them are only a rough guide.", "The remaining notes are on the crystal's structure and ground state.", "The ground state's two gaps alone don't show whether spin–orbit coupling has inverted the bands.", "With spin–orbit coupling a gap in r²SCAN+rVV10 is usually too narrow, unless the bands are inverted, so it needn't be nearer the real one than the gap without."], "caution": "The crystal's structure or ground state is in some doubt; see the notes after the results.", "values": {"electron_mass_mₑ": 0.73, "electron_masses_by_direction_mₑ": {"along b": 0.67, "along c": 0.77, "along a": 0.77}, "electron_density_of_states_mass_mₑ": 0.85, "effective_density_of_conduction_states_at_300_K_per_cm3": 2e+19, "conduction_bottom_at": "Γ", "distance_to_the_next_conduction_band_eV": 0.71, "hole_mass_mₑ": 0.48, "hole_masses_by_direction_mₑ": {"along c": 0.36, "along b": 0.41, "along a": 0.97}, "hole_density_of_states_mass_mₑ": 0.5, "effective_density_of_valence_states_at_300_K_per_cm3": 8.9e+18, "valence_top_at": "Γ", "distance_to_the_next_valence_band_eV": 0.18}, "structure": {"cell": {"a": 7.849, "b": 4.475, "c": 8.983}, "sites": [["Th", "4c", 0.2129, 0.25, 0.1222], ["Te", "4c", 0.4715, 0.25, 0.8367], ["S", "4c", 0.3545, 0.25, 0.4317]], "relaxed_in": "r²SCAN+rVV10", "starting_structure": "a guess, made by putting other elements into another crystal's structure, and relaxing or resizing it with learned potentials"}, "ground_state": {"method": "r²SCAN+rVV10", "program": "dft", "energy_above_hull_meV_per_atom": 0, "magnetic_order": "none"}, "notes_on_the_results": {"notes": ["The remaining notes are on the crystal's structure and ground state.", "In r²SCAN+rVV10, a gap as narrow as this crystal's is often half the real one, or less."]}, "run_times": {"this_property": ["r²SCAN+rVV10 single point with band energies, 6 runs (12 atoms, 72 k-points): from 7 s (bands at 40 k-points) to 48 s (bands at 320 k-points) on 16 vCPUs, summing to 2.6 min.", "BoltzTraP2, band interpolation and Boltzmann transport (12 atoms, 4 bands, 651 irreducible k-points): 18 s on 4 vCPUs (AMD EPYC).", "Together these used 43 vCPU-minutes."]}}